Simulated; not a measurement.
{"material": "I4/mmm MoSi₂(001) on Pnma Sr₃GeO(010)", "family": "metals on semiconductors and insulators", "design": {"substrate": "Sr3GeO", "film": "MoSi2", "fit": 1}, "method": "One abrupt interface between two stoichiometric slabs in vacuum, at 0 K, with the film strained to the substrate. Indices are on the axes of each space group's standard setting. Each crystal was relaxed beforehand in r²SCAN+rVV10 in VASP. The learned potential PET-MAD ranked its faces and endings, and with D3 chose the arrangement, and but for magnetic metals and some other magnets set the film's thinning and inner displacements and each slab's far face, which DFT holds as they are. r²SCAN+rVV10 in our DFT code (PAW, 480 eV, dipole correction) relaxed up to 6 Å on each side of the interface, and the same atoms of each slab alone, for up to three pairs of endings. The values are those of the pair with the highest work of separation less the cost of its two cuts, which is the potential's less what the bare slabs gain in DFT. That pair's bare substrate is then looked up in a table, made once beforehand, of the slabs that this library's calculations relaxed for the same cut of that face. The lowest in the same cell and on the same k-mesh is taken, unless one on another mesh, or in a smaller cell that tiles this one, is clearly lower. Any with more paired anions is passed over. The table's slab is run as it stands, in this cell and on this k-mesh, and here it's 0.10 J/m² lower than the search's own. So the work of separation, the substrate's bare levels and the dipole are that slab's. The bare film is the search's own, and may not be its lowest. The field that carries the joined cell's band edges to the interface is still fitted with the search's own slab. Band edges are those of the unstrained bulk crystals in HSE06, plus any spin–orbit shift, lined up by the atoms' potentials in each slab's middle, and followed to the interface along any field there. The spin–orbit shifts of Sr₃GeO are from r²SCAN in VASP.", "check_against_measurements": {"summary": "The barriers were compared with published measurements on 249 pairs, whatever face was measured and with a pair's two barriers related by its measured gap, and were 0.45 eV off for electrons and 0.53 for holes (root mean square), with the largest misses on wide gaps. Their differences between two substrates under one metal beat predicting none, though for electrons only narrowly without the gaps of over 5 eV, but those between two metals on one substrate didn't: they were 0.44 eV off against 0.38, though 70% of those measured at 0.2 eV or more had the right sign. The works were compared with those of 62 pairs, mostly from liquid drops on ceramics or glass and then raised by 28% (the median by which the solid metals' calculated surface energies exceed their liquids' measured surface tensions), and were 0.76 J/m² too high on average, most of all on nitrides, SiC and diamond, and their differences were worse than predicting none (1.04 against 0.54 J/m²). The dipole is unchecked. Where two metals' barriers were calculated to differ by 0.65 eV or more, the measured difference was typically a third of that, so a ranking of metals is the calculation's, and may not hold in real contacts. The 25 electron barriers that were calculated at 0.6 eV or less, with 1.5 eV or more for holes, were 0.5 eV too low on average. About a fifth of the library was added after this comparison: most of its magnets, ordered alloys and semimetals, every crystal of over 24 atoms, and those with Pr, Nd or a noble gas. Eleven electron barriers with those metals, seven of them Cr's, were then 0.77 eV off, or 0.43 without Cr on BN, which was 2.2 eV too low. Three more were stopped unfinished.", "properties": {"electron barrier": {"bar": "missed, with an error in a change of substrate of 0.63 eV, against a bar of 0.40 and 1.31 for predicting no change", "least_change_taken_as_resolved": "0.65 eV"}, "hole barrier": {"bar": "missed, with an error in a change of substrate of 0.80 eV, against a bar of 0.40 and 1.71 for predicting no change", "least_change_taken_as_resolved": "0.8 eV"}}, "failed": {"a barrier's change between two metals on one substrate": "an error of 0.44 eV, against a bar of 0.40 and 0.38 for predicting no change", "work of separation": "an error in a change of 1.04 J/m², against a bar of 0.45 and 0.54 for predicting no change"}}, "known_limit": "Against measurements of liquid metals on crystals with a gap, this method's works of separation did worse than predicting no change. They are those of ideal, clean faces, and can be many times the measured ones, above all on diamond, SiC and nitrides.", "warnings": ["Nothing tests how far the two crystals would react in time, or whether this interface could be grown. Other faces, endings or oxygen contents can give very different values."], "caution": "Some of these results are doubtful; see the notes after them.", "substrate": {"formula": "Sr3GeO", "space_group": "Pnma", "lattice_lengths_A": [7.117, 10.069, 7.128], "face": "(010)", "cells_in_the_ending": 1, "outer_planes_before_relaxing": "Sr₂O, Sr₂Ge₂ at 2.5 Å (the cut goes through a plane of Sr₄O₂, and leaves it partly filled, with Sr₂O)", "on_the_relaxed_bare_face": "each element's outermost atom lies at a depth of 0.0 Å for Sr, 0.2 Å for O and 2.9 Å for Ge", "hse06_gap_eV": 0.66, "r2scan_rvv10_gap_without_spin_orbit_coupling_eV": 0.51, "spin_orbit_coupling_included": true, "bare_ionisation_energy_eV": null, "bare_electron_affinity_eV": null}, "film": {"formula": "MoSi2", "space_group": "I4/mmm", "lattice_lengths_A": [3.198, 3.198, 7.817], "face": "(001)", "cells_in_the_ending": 1, "outer_planes_before_relaxing": "Si, Mo at 1.3 Å, Si at 2.6 Å", "on_the_relaxed_bare_face": "each element's outermost atom lies at a depth of 0.0 Å for Si and 1.2 Å for Mo", "note": "The lattice lengths are the unstrained crystal's, and the bare levels the strained film's.", "bare_work_function_eV": 4.6}, "fit": "5 cells of MoSi₂(001) on 1 of Sr₃GeO(010), with [2-10] along [100], in 50.7 Å² and 95 atoms; the film is strained by −0.3% and −0.5% in the plane and +0.4% along its normal", "values": {"electron_barrier_eV": 1.09, "hole_barrier_eV": -0.43, "work_of_separation_J_per_m2": 1.72, "shortest_distance_across_A": 1.67, "interface_dipole_eV": null}, "standard_errors": {"electron_barrier_eV": 0.43, "hole_barrier_eV": 0.43, "interface_dipole_eV": null}, "definitions": {"electron_barrier_eV": "The substrate's conduction edge less the Fermi level.", "hole_barrier_eV": "The Fermi level less the substrate's valence edge.", "work_of_separation_J_per_m2": "The energy to part the interface into two relaxed slabs, with the film still strained.", "shortest_distance_across_A": "The shortest distance between an atom of the substrate and one of the film.", "interface_dipole_eV": "How far joining raises the film's levels against the substrate's, from where a common vacuum level puts them.", "standard_errors": "Rough allowances for tied endings, a field in a slab, charge in r²SCAN's bands or a semimetal's gap on the k-mesh. They aren't statistical, and leave out the method's own error."}, "search": ["the learned potential PET-MAD, with D3's dispersion, relaxed 32 placings, and has a work of separation of 1.76 J/m² for this one, against its own bare slabs", "Sr₃GeO ends, before relaxing and in one cell of its face, in Sr₂O, Sr₂Ge₂ at 2.5 Å (the cut goes through a plane of Sr₄O₂, and leaves it partly filled, with Sr₂O)", "MoSi₂ ends, before relaxing and in one cell of its face, in Si, Mo at 1.3 Å, Si at 2.6 Å"], "other_endings": [], "bonding": "shortest distance across 1.67 Å (Si–O, the film's atom first); contacts within 1.17 times their covalent radii and 0.7 Å of both atoms' shortest: Si–O 2.0 per nm² at 1.67 Å, Si–Sr 17.7 per nm² at 3.04–3.45 Å, Mo–Sr 3.9 per nm² at 3.58–3.64 Å", "structure": {"cell_A": [[7.117, 0.0, 0.0], [0.0, 7.128, 0.0], [0.0, 0.0, 50.4]], "symbols": "O Sr Sr Sr Sr Ge Ge Sr Sr O O Sr Sr Sr Sr Ge Ge Sr Sr O O Sr Sr Sr Sr Ge Ge Sr Sr O O Sr Sr Sr Sr Ge Ge Sr Sr O O Sr Sr Sr Sr Ge Ge Sr Sr O Si Mo Si Si Mo Si Si Mo Si Si Mo Si Si Mo Si Si Mo Si Si Mo Si Si Mo Si Si Mo Si Si Mo Si Si Mo Si Si Mo Si Si Mo Si Si Mo Si Si Mo Si", "substrate_atoms": 50, "positions_from_the_learned_potential_A": [[3.64, 3.91, 6.77], [2.04, 5.38, 7.01], [5.51, 5.0, 6.97], [7.02, 0.61, 9.08], [3.47, 2.79, 8.8], [3.86, 6.9, 9.09], [0.24, 3.67, 9.13], [5.54, 5.11, 11.22], [2.01, 5.51, 11.21], [0.03, 0.05, 11.55], [3.58, 3.51, 11.62], [1.61, 2.0, 11.91], [5.13, 1.58, 11.9], [0.04, 6.72, 14.1], [3.6, 3.97, 14.1], [3.44, 0.03, 14.1], [7.0, 3.54, 14.1], [5.17, 1.61, 16.32], [1.61, 1.95, 16.32], [3.56, 3.56, 16.62], [0.0, 0.0, 16.62], [1.95, 5.52, 16.91], [5.51, 5.17, 16.91], [7.07, 0.41, 19.14], [3.51, 3.16, 19.14], [3.68, 7.1, 19.14], [0.12, 3.59, 19.14], [5.51, 5.17, 21.36], [1.95, 5.52, 21.36], [0.0, 0.0, 21.65], [3.56, 3.56, 21.65], [1.61, 1.95, 21.95], [5.17, 1.61, 21.95], [0.04, 6.72, 24.17], [3.6, 3.97, 24.17], [3.44, 0.03, 24.17], [7.0, 3.54, 24.17], [5.32, 1.76, 26.69], [1.66, 1.9, 26.48], [3.51, 3.61, 26.68], [0.02, 0.0, 26.49], [1.87, 5.54, 27.08], [5.43, 5.33, 27.04], [6.39, 1.25, 30.78], [2.97, 2.96, 29.63], [3.85, 0.07, 28.99], [0.06, 3.64, 28.98], [5.45, 4.99, 31.1], [2.09, 6.2, 31.14], [3.24, 4.2, 31.69], [4.46, 7.11, 43.63], [5.17, 4.97, 42.38], [4.46, 7.11, 41.12], [3.75, 2.12, 39.82], [4.46, 7.11, 38.54], [5.17, 4.97, 37.25], [4.47, 7.1, 35.94], [5.17, 4.96, 34.72], [4.47, 7.09, 33.37], [5.88, 2.83, 43.63], [6.6, 0.69, 42.38], [5.88, 2.83, 41.12], [5.17, 4.97, 39.82], [5.88, 2.83, 38.54], [6.6, 0.69, 37.25], [5.89, 2.83, 35.95], [6.59, 0.71, 34.69], [5.84, 2.84, 33.39], [1.62, 1.41, 43.63], [2.33, 6.39, 42.38], [1.61, 1.4, 41.12], [0.9, 3.54, 39.82], [1.61, 1.4, 38.54], [2.33, 6.4, 37.24], [1.61, 1.4, 35.9], [2.34, 6.38, 34.68], [1.62, 1.43, 33.28], [3.04, 4.26, 43.63], [3.75, 2.12, 42.38], [3.04, 4.26, 41.12], [2.32, 6.39, 39.82], [3.04, 4.25, 38.54], [3.74, 2.11, 37.25], [3.03, 4.25, 35.95], [3.74, 2.09, 34.69], [3.1, 4.16, 33.35], [0.19, 5.68, 43.63], [0.9, 3.54, 42.38], [0.19, 5.68, 41.12], [6.59, 0.69, 39.82], [0.19, 5.68, 38.54], [0.91, 3.54, 37.24], [0.2, 5.69, 35.94], [0.91, 3.55, 34.65], [0.16, 5.75, 33.41]], "relaxed_positions_A": [[3.64, 3.91, 6.77], [2.04, 5.38, 7.01], [5.51, 5.0, 6.97], [7.02, 0.61, 9.08], [3.47, 2.79, 8.8], [3.86, 6.9, 9.09], [0.24, 3.67, 9.13], [5.54, 5.11, 11.22], [2.01, 5.51, 11.21], [0.03, 0.05, 11.55], [3.58, 3.51, 11.62], [1.61, 2.0, 11.91], [5.13, 1.58, 11.9], [0.04, 6.72, 14.1], [3.6, 3.97, 14.1], [3.44, 0.03, 14.1], [7.0, 3.54, 14.1], [5.17, 1.61, 16.32], [1.61, 1.95, 16.32], [3.56, 3.56, 16.62], [0.0, 0.0, 16.62], [1.95, 5.52, 16.91], [5.51, 5.17, 16.91], [7.07, 0.41, 19.14], [3.51, 3.16, 19.14], [3.68, 7.1, 19.14], [0.12, 3.59, 19.14], [5.51, 5.17, 21.36], [1.95, 5.52, 21.36], [0.0, 0.0, 21.65], [3.56, 3.56, 21.65], [1.61, 1.95, 21.95], [5.17, 1.61, 21.95], [0.04, 6.72, 24.17], [3.6, 3.97, 24.17], [3.44, 0.03, 24.17], [7.0, 3.54, 24.17], [5.36, 1.78, 26.64], [1.71, 1.84, 26.49], [3.51, 3.6, 26.66], [0.02, -0.02, 26.47], [1.83, 5.5, 27.04], [5.41, 5.34, 26.97], [6.32, 1.31, 30.8], [3.02, 3.01, 29.6], [3.9, 0.07, 28.97], [0.04, 3.59, 28.92], [5.49, 5.02, 31.09], [2.07, 6.25, 31.1], [3.21, 4.23, 31.7], [4.46, 7.13, 43.64], [5.17, 4.99, 42.39], [4.46, 7.13, 41.13], [3.74, 2.13, 39.83], [4.46, 7.12, 38.55], [5.17, 4.99, 37.26], [4.46, 7.12, 35.93], [5.17, 4.99, 34.72], [4.49, 7.08, 33.37], [5.88, 2.85, 43.64], [6.59, 0.71, 42.39], [5.88, 2.85, 41.13], [5.17, 4.99, 39.83], [5.88, 2.85, 38.55], [6.59, 0.71, 37.25], [5.87, 2.85, 35.93], [6.57, 0.72, 34.67], [5.84, 2.88, 33.42], [1.61, 1.42, 43.64], [2.32, 6.41, 42.39], [1.61, 1.42, 41.13], [0.9, 3.56, 39.83], [1.61, 1.42, 38.55], [2.32, 6.42, 37.25], [1.6, 1.43, 35.89], [2.34, 6.4, 34.67], [1.56, 1.4, 33.31], [3.03, 4.27, 43.64], [3.74, 2.13, 42.39], [3.03, 4.27, 41.13], [2.32, 6.41, 39.83], [3.03, 4.27, 38.55], [3.74, 2.13, 37.25], [3.03, 4.26, 35.95], [3.74, 2.12, 34.65], [3.12, 4.22, 33.37], [0.19, 5.7, 43.64], [0.9, 3.56, 42.39], [0.19, 5.7, 41.13], [6.59, 0.71, 39.83], [0.19, 5.7, 38.55], [0.9, 3.55, 37.24], [0.2, 5.71, 35.93], [0.9, 3.58, 34.62], [0.16, 5.79, 33.42]], "largest_force_eV_per_A": 0.028}, "notes_on_the_results": {"warnings": ["Alone, the slab of Sr₃GeO has states deep in its gap, as a face that isn't fully reconstructed does. Its bare levels, the dipole and the work may therefore be far from a real surface's, and so may the line-up where the crystals hardly bond.", "The Fermi level has reached r²SCAN's own valence band, whose carriers hold it back, so the barriers are less sure. The edges are read just behind the relaxed atoms.", "A negative barrier's size isn't reliable, since the edges were corrected after the charge had settled, and the k-mesh misses the band's extremum. It means that there is little or no barrier, and that the other is about the gap.", "The joined cell has rearranged, moving an atom of Sr in Sr₃GeO by 2.0 Å, and another search could end elsewhere.", "The crystals have begun to react or mix, and the values include that. These atoms have lost at least half of their shortest bonds to their own crystal, and are bonded to the other: 1 Sr of Sr₃GeO (from O to Si).", "Alone, the slab of Sr₃GeO has rearranged, moving an atom of Sr by 1.7 Å. Its bare levels are that slab's, and the work is measured against it.", "The method joins the film to the table's slab again only where under 0.5 J/m² of work is left, so this joined cell is the search's own, and may not be the lowest. A lower one would have a higher work, and could have another line-up and dipole.", "The comparison with measurements had each search's own bare slabs and joined cell, so it doesn't test a work that is found this way."], "why_null": "Values of bare_ionisation_energy_eV, bare_electron_affinity_eV and interface_dipole_eV that aren't known to be sound are left out."}, "run_times": ["structure search with the learned potential PET-MAD and D3 (95 atoms): 291 s on 16 vCPUs (AMD EPYC).", "r²SCAN+rVV10 potentials and edges of a bulk crystal in our DFT code (20 atoms): 9 s on 16 vCPUs (AMD EPYC).", "HSE06 band edges of a bulk crystal in our DFT code (20 atoms): 9 s on 60 vCPUs (AMD EPYC).", "r²SCAN+rVV10 relaxation of a slab in our DFT code, 3 runs (45 to 95 atoms): 34 to 173 s each on 16 vCPUs (AMD EPYC, Intel Xeon).", "r²SCAN+rVV10 single point of a slab in our DFT code, 3 runs (45 to 95 atoms): 30 to 723 s each on 16 vCPUs (AMD EPYC, Intel Xeon).", "r²SCAN+rVV10 single point of the table's slab in our DFT code (50 atoms): 339 s on 16 vCPUs (AMD EPYC).", "HSE06 band edges of Sr₃GeO, at listed points and over the zone, in our DFT code (20 atoms): 22 s on 16 vCPUs (AMD EPYC)."]}